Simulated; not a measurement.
{"formula": "Fr5BrF4", "space_group": "C2/m", "property": "effective masses", "method": {"name": "r²SCAN+rVV10 without spin–orbit coupling or phonons, as the bare bands' conductivity masses, averaged over each edge's carriers at 300 K", "program": "The DFT code and BoltzTraP2 26.3.1"}, "notes": ["A carrier's mass is the harmonic mean over directions.", "The distance to the next band is the least at one k-point, among the states within 0.1 eV of the edge.", "Spin–orbit coupling on its heavy atoms can change the masses markedly.", "Values are capped at 50 mₑ. A heavier mass is only rough, and the interpolation's noise can make it far too light.", "The remaining notes are on the crystal's structure and ground state.", "Nearly all the compounds of Fr from which the hull is built are copies of like elements' compounds, so a missing competing phase is likelier than usual.", "The gap of a halide in r²SCAN+rVV10 is typically 25 to 35% too narrow, by our tests."], "caution": "Some of these results are doubtful; see the notes after them.", "values": {"electron_mass_mₑ": 0.34, "electron_masses_by_direction_mₑ": {"along [101]": 0.32, "along b": 0.34, "at 14° from [10−1]": 0.35}, "electron_density_of_states_mass_mₑ": 0.33, "effective_density_of_conduction_states_at_300_K_per_cm3": 4.8e+18, "conduction_bottom_at": "Γ", "distance_to_the_next_conduction_band_eV": 1.44, "hole_mass_mₑ": 3.7, "hole_masses_by_direction_mₑ": {"along b": 1.2, "at 4° from a": "over 50", "at 4° from the normal to the ab plane": "over 50"}, "hole_density_of_states_mass_mₑ": 8.8, "effective_density_of_valence_states_at_300_K_per_cm3": 6.6e+20, "valence_top_at": "Γ", "distance_to_the_next_valence_band_eV": 0.22}, "structure": {"cell": {"a": 14.487, "b": 4.409, "c": 11.524, "beta": 119.1}, "sites": [["Fr", "2a", 0, 0, 0], ["Fr", "4i", 0.2078, 0, 0.8291], ["Fr", "4i", 0.3835, 0, 0.6368], ["Br", "2c", 0, 0, 0.5], ["F", "4i", 0.1984, 0, 0.2675], ["F", "4i", 0.4108, 0, 0.1035]], "relaxed_in": "r²SCAN+rVV10", "starting_structure": "a guess, made by putting other elements into another crystal's structure, with its cell estimated from like compounds, by learned potentials and a fit to DFT's volumes"}, "ground_state": {"method": "r²SCAN+rVV10", "program": "dft", "energy_above_hull_meV_per_atom": 50, "magnetic_order": "none"}, "notes_on_the_results": {"notes": ["Holes, whose edge lies at Γ: 1.24 mₑ along b, 7700 at 4° from a and 27000 at 4° from the normal to the ab plane, with a harmonic mean of 3.72. Their density-of-states mass, with all bands and valleys, is 8.84 mₑ. At the edge's own wavevector, the next band lies 0.35 eV lower. Among the states within 0.1 eV of the edge, that vertical distance falls to about 0.22 eV."], "on_the_method": {"known_error": "We have no test on bands as narrow as its holes', whose masses depend strongly on the functional, and whose real carriers often hop as small polarons, while in our tests the electrons' masses of 12 semiconductors were 8% off HSE06's."}}, "run_times": {"this_property": ["r²SCAN+rVV10 single point with band energies, 6 runs (10 atoms, 30 k-points): from 12 s (bands at 153 k-points) to 41 s (bands at 320 k-points) on 16 vCPUs, summing to 2.5 min.", "r²SCAN+rVV10 single point with band energies (10 atoms, 30 k-points, bands at 1 k-point): 64 s on 4 vCPUs (Intel Xeon).", "BoltzTraP2, band interpolation and Boltzmann transport (10 atoms, 4 bands, 344 irreducible k-points): 22 s on 4 vCPUs (AMD EPYC).", "Together these used 45 vCPU-minutes."]}}